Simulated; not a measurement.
{"series": "Thermal ALD from Mo((CH3)3CN)2(N(CH3)2)2 and O2 and then H2", "what_changes": "the film or its face", "about": "These values are gathered from the members' own records, and the series may have further members that aren't given here. A pair of members is compared in the methods that have both. The methods disagree on it if two put it in opposite orders, each by more than any stated margin, and it's otherwise too close to tell if one is within that margin. Signs are counted likewise. A percentage is null where the mean size is within the margin. Agreement between methods doesn't show that they're right.", "quantities": [{"quantity": "the lowest temperature at which the film grows, limited or not, in K", "methods_and_checks": ["Our own mean-field simulations of thermal ALD on one face of the film, every 25 °C from 50 to 650 °C, with rate constants from plane-wave DFT: rev-vdW-DF2's structures and vibrations, and each functional's single points. Doses are 10 Pa of the precursor for 2 s and 100 Pa of each co-reactant for 10 s. optB88-vdW is close kin to rev-vdW-DF2, and RPBE has no dispersion, which can give a molecule a false barrier to landing. The model has only the film's own surface and buries free carbon only where a quantity says so, so it can miss the decomposition that ends a real window. It assumes that by-products never return, so that an uphill cycle can run, that a dose of Si or B limits itself, and that just one layer of a compound film can react in a cycle, and mixes freely. It also assumes that H and a co-reactant's own species don't crowd the precursor's, though in DFT's layers they do. Many windows rest on that, so a note gives rev-vdW-DF2's value with shared crowding where it differs. Each cycle has its own list of steps, whose choice can change a carbon-bearing precursor's growth hundreds of times, and decide whether there is any. A full layer can jam, since a step's products need their whole size in it, which can give a false lack of growth. Growth can be very sensitive to those sizes: making one residue 7% smaller cut one cycle's a hundredfold, and giving fragments that differ only in H their own sizes, in place of one, moved some onsets by over 200 K, in several functionals alike. Growth counts as the film's where it's near its composition, the precursor doesn't go on depositing with its residues, and no one foreign solid stays favoured, with over one atom a nm² of its foreign elements on the face, through all the doses (in unlimited growth, the precursor's) of the last cycle, or of most of the last ones where they swing. One usually is after some dose, so a real film may be impure. Growth doesn't count as self-limited where a longer dose of the precursor, or of a co-reactant with Al or Zn, was found to raise the deposit steeply, to several layers. All four functionals put every checked deposition from a halide, a carbonyl or RuO4 too far uphill, by about half of its enthalpy's mean size, so a lack of growth, or etching, may be false even where they agree. This model missed our pass mark against published processes (70% of each outcome right, and temperatures within 50 K, better than guessing their median and 75% in order). So did an earlier version, whose cases guided its changes. It ran at its own doses, on flat faces, and is fitted to no case, but wasn't built blind to any. Growth counted, self-limited or not, at any temperature that the paper tried, unless one foreign solid stayed favoured. The figures are rev-vdW-DF2's. Its new cases are too few for a pass. Of 6 processes that grew the metal, it grew it in 3, but all of those are just old cases with one more dose. In 6 that grew an oxide or a nitride, it grew no metal, but nothing else either. For 7 precursors, its temperatures of decomposition were a mean 219 K from the published ones (42% of the absolute temperature; +162 K with its sign), or 120 K (23%; +40 K) if their carbon can become graphite, against 85 K for guessing their median. Many of the published ones are only upper bounds, and one is disputed. On the old cases, which are no test of the changes, it grew the metal in 19 of the 24 that did (RPBE in 4, and rev-vdW-DF2 in 2 if every adsorbate crowds every other), and wrongly in 3 of the 11 that didn't. It was off by 78 K (16%; +58 K) in 18 lowest reported temperatures of growth, against 47 K for guessing, and by 267 K (50%; +255 K) in 8 of decomposition, or 126 K (24%; +37 K) with graphite, against 86 K. Temperatures outside 50 to 650 °C count as those ends, and without graphite 9 of the 15 precursors didn't decompose below 650 °C. Most of the processes that grew the metal burn the ligands of Ru, Rh or Ir, and none confirms the model's growth from a chloride, or of a silicide or an aluminide. The model also missed our pass mark on published processes for Co, Cu, Ni, Pt, W and four nitrides, with no silicide or aluminide among them. They were listed beforehand, but the model was then changed after runs on closely related cycles, and a few weren't calculated. In rev-vdW-DF2 it grew the metal in 13 of 15 that did (7 if every adsorbate crowds every other, and 4 in RPBE), though two of those were only a Cu precursor's own decomposition. The count stayed at 13 until more of nitrogen's steps were added, which made it 14, but that came after these results had been seen, so the gain is no test. It grew the metal in just 2 of 12 more that had been set aside as poorer tests. It grew a conducting nitride in 2 of 10 that did, and only from 450 °C. Of 28 that gave an oxide, another nitride or nothing, it wrongly grew the conductor in 11 (4 with that crowding), and nothing in 14. With O₂ or O₃ as the only co-reactant, all 12 processes of Co, Cu, Ni and W really gave oxides, but it gave the metal in 7. It was off by a mean 122 K (23% of the absolute temperature; +89 K with its sign) in 11 lowest reported temperatures of growth, most of all on the nitrides, against 79 K for guessing their median. In 11 temperatures of decomposition, many only bounds and none on Cu or Ni, it was off by 264 K (51%; +264 K), or 135 K (26%; +84 K) with graphite, against 66 K. Those figures count as 650 °C the 2 that didn't grow below that, and the 7 that didn't decompose (1 with graphite)."], "members": [{"member": "Mo(110)", "note": "None up to 923 K in RPBE. With shared crowding, none. At 550 °C rev-vdW-DF2 favours solid MoC after Mo((CH3)3CN)2(N(CH3)2)2, by 0.26 eV an atom; and MoO2 after O2, by 1.39 eV an atom. The model keeps such atoms on top, for another dose to remove, so a real film may be less pure, or that solid. The precursor's carbon has no sink in the model's main runs, so any that stays shuts the face, and limits the growth by assumption. A lack of deposition by the precursor alone, or a window's upper end, is therefore no sign that it's stable. In the other limit, if its carbon can also become graphite with no barrier, which may be too easy, the precursor alone first goes on depositing at 550 °C in rev-vdW-DF2. Only bare C atoms and chains become graphite, so any other fragments can jam the face, and delay that by over 100 K. Near or below the simulated amounts of O*, DFT's layers rebuild the face or react, so their saturation is unsure, and a real face may go on reacting.", "rev-vdW-DF2": 823.0, "r²SCAN+rVV10": 898.0, "optB88-vdW": 823.0}, {"member": "Mo(111)", "note": "None up to 923 K in RPBE. With shared crowding, 898 K. At 400 °C rev-vdW-DF2 favours solid MoC after Mo((CH3)3CN)2(N(CH3)2)2, by 0.28 eV an atom; and MoO2 after O2, by 1.51 eV an atom. The model keeps such atoms on top, for another dose to remove, so a real film may be less pure, or that solid. The precursor's carbon has no sink in the model's main runs, so any that stays shuts the face, and limits the growth by assumption. A lack of deposition by the precursor alone, or a window's upper end, is therefore no sign that it's stable. In the other limit, if its carbon can also become graphite with no barrier, which may be too easy, the precursor alone first goes on depositing at 225 °C in rev-vdW-DF2. Only bare C atoms and chains become graphite, so any other fragments can jam the face, and delay that by over 100 K. MoO3 leaves as fast as its vapour pressure in the model allows at 625 to 650 °C in rev-vdW-DF2; 300 to 375 °C in RPBE. That rate is an upper bound, and the pressure can be several powers of ten off, so any etching, onset or end of growth there is unsure. At 325 °C in RPBE the cycles don't settle, but swing, and their mean is given. Such swings need the model's uniform layer, and may not be real. Up to 400 °C the film is etched as MoO3 in only some functionals (325 to 400 °C in RPBE), so that may be their error. At 325 °C that gas's vapour pressure is about 1e-17 Pa in rev-vdW-DF2, 1e-21 Pa in r²SCAN+rVV10, 1e-19 Pa in optB88-vdW and 1e-6 Pa in RPBE. Near or below the simulated amounts of O*, DFT's layers rebuild the face or react, so their saturation is unsure, and a real face may go on reacting.", "rev-vdW-DF2": 648.0, "r²SCAN+rVV10": 648.0, "optB88-vdW": 698.0}, {"member": "Mo(321)", "note": "None up to 923 K in RPBE. With shared crowding, none. At 375 °C rev-vdW-DF2 favours solid MoC after Mo((CH3)3CN)2(N(CH3)2)2, by 0.27 eV an atom; and MoO2 after O2, by 1.53 eV an atom; and MoO2 after H2, by 0.40 eV an atom. The model keeps such atoms on top, for another dose to remove, so a real film may be less pure, or that solid. In the model all sites are alike, and each fragment and top has the best place that was found, so on this face every site can act as the step's edge, and the terraces have no paths of their own. The precursor's carbon has no sink in the model's main runs, so any that stays shuts the face, and limits the growth by assumption. A lack of deposition by the precursor alone, or a window's upper end, is therefore no sign that it's stable. In the other limit, if its carbon can also become graphite with no barrier, which may be too easy, the precursor alone first goes on depositing at 325 °C in rev-vdW-DF2. Only bare C atoms and chains become graphite, so any other fragments can jam the face, and delay that by over 100 K. MoO3 leaves as fast as its vapour pressure in the model allows at 350 °C in RPBE. That rate is an upper bound, and the pressure can be several powers of ten off, so any etching, onset or end of growth there is unsure. Up to 400 °C the film is etched as MoO3 in only some functionals (350 °C in RPBE), so that may be their error. At 350 °C that gas's vapour pressure is about 1e-16 Pa in rev-vdW-DF2, 1e-20 Pa in r²SCAN+rVV10, 1e-17 Pa in optB88-vdW and 1e-5 Pa in RPBE. Near or below the simulated amounts of C* and O*, DFT's layers rebuild the face or react, so their saturation is unsure, and a real face may go on reacting.", "rev-vdW-DF2": 623.0, "r²SCAN+rVV10": 673.0, "optB88-vdW": 648.0}], "agreement": {"margin": 25.0, "all methods": {"on_each_member's_sign": {"agree": 3, "disagree": 0}, "on_each_pair's_order": {"agree": 2, "disagree": 0, "too_close_to_tell": 1}}, "r²SCAN+rVV10 against rev-vdW-DF2": {"on_each_member's_sign": {"agree": 3, "disagree": 0}, "on_each_pair's_order": {"agree": 2, "disagree": 0, "too_close_to_tell": 1}, "mean_difference": 41.7, "mean_absolute_difference_as_percent_of_the_mean_size": 6.0, "mean_absolute_difference_in_changes_between_members_as_percent_of_their_mean_size": 37.5}, "optB88-vdW against rev-vdW-DF2": {"on_each_member's_sign": {"agree": 3, "disagree": 0}, "on_each_pair's_order": {"agree": 2, "disagree": 0, "too_close_to_tell": 1}, "mean_difference": 25.0, "mean_absolute_difference_as_percent_of_the_mean_size": 3.6, "mean_absolute_difference_in_changes_between_members_as_percent_of_their_mean_size": 25.0}}}, {"quantity": "the lowest temperature at which one dose of the precursor by itself leaves a C atom a nm² in broken ligands, in K", "methods_and_checks": ["Our own mean-field simulations of thermal ALD on one face of the film, every 25 °C from 50 to 650 °C, with rate constants from plane-wave DFT: rev-vdW-DF2's structures and vibrations, and each functional's single points. Doses are 10 Pa of the precursor for 2 s and 100 Pa of each co-reactant for 10 s. optB88-vdW is close kin to rev-vdW-DF2, and RPBE has no dispersion, which can give a molecule a false barrier to landing. The model has only the film's own surface and buries free carbon only where a quantity says so, so it can miss the decomposition that ends a real window. It assumes that by-products never return, so that an uphill cycle can run, that a dose of Si or B limits itself, and that just one layer of a compound film can react in a cycle, and mixes freely. It also assumes that H and a co-reactant's own species don't crowd the precursor's, though in DFT's layers they do. Many windows rest on that, so a note gives rev-vdW-DF2's value with shared crowding where it differs. Each cycle has its own list of steps, whose choice can change a carbon-bearing precursor's growth hundreds of times, and decide whether there is any. A full layer can jam, since a step's products need their whole size in it, which can give a false lack of growth. Growth can be very sensitive to those sizes: making one residue 7% smaller cut one cycle's a hundredfold, and giving fragments that differ only in H their own sizes, in place of one, moved some onsets by over 200 K, in several functionals alike. Growth counts as the film's where it's near its composition, the precursor doesn't go on depositing with its residues, and no one foreign solid stays favoured, with over one atom a nm² of its foreign elements on the face, through all the doses (in unlimited growth, the precursor's) of the last cycle, or of most of the last ones where they swing. One usually is after some dose, so a real film may be impure. Growth doesn't count as self-limited where a longer dose of the precursor, or of a co-reactant with Al or Zn, was found to raise the deposit steeply, to several layers. All four functionals put every checked deposition from a halide, a carbonyl or RuO4 too far uphill, by about half of its enthalpy's mean size, so a lack of growth, or etching, may be false even where they agree. This model missed our pass mark against published processes (70% of each outcome right, and temperatures within 50 K, better than guessing their median and 75% in order). So did an earlier version, whose cases guided its changes. It ran at its own doses, on flat faces, and is fitted to no case, but wasn't built blind to any. Growth counted, self-limited or not, at any temperature that the paper tried, unless one foreign solid stayed favoured. The figures are rev-vdW-DF2's. Its new cases are too few for a pass. Of 6 processes that grew the metal, it grew it in 3, but all of those are just old cases with one more dose. In 6 that grew an oxide or a nitride, it grew no metal, but nothing else either. For 7 precursors, its temperatures of decomposition were a mean 219 K from the published ones (42% of the absolute temperature; +162 K with its sign), or 120 K (23%; +40 K) if their carbon can become graphite, against 85 K for guessing their median. Many of the published ones are only upper bounds, and one is disputed. On the old cases, which are no test of the changes, it grew the metal in 19 of the 24 that did (RPBE in 4, and rev-vdW-DF2 in 2 if every adsorbate crowds every other), and wrongly in 3 of the 11 that didn't. It was off by 78 K (16%; +58 K) in 18 lowest reported temperatures of growth, against 47 K for guessing, and by 267 K (50%; +255 K) in 8 of decomposition, or 126 K (24%; +37 K) with graphite, against 86 K. Temperatures outside 50 to 650 °C count as those ends, and without graphite 9 of the 15 precursors didn't decompose below 650 °C. Most of the processes that grew the metal burn the ligands of Ru, Rh or Ir, and none confirms the model's growth from a chloride, or of a silicide or an aluminide. The model also missed our pass mark on published processes for Co, Cu, Ni, Pt, W and four nitrides, with no silicide or aluminide among them. They were listed beforehand, but the model was then changed after runs on closely related cycles, and a few weren't calculated. In rev-vdW-DF2 it grew the metal in 13 of 15 that did (7 if every adsorbate crowds every other, and 4 in RPBE), though two of those were only a Cu precursor's own decomposition. The count stayed at 13 until more of nitrogen's steps were added, which made it 14, but that came after these results had been seen, so the gain is no test. It grew the metal in just 2 of 12 more that had been set aside as poorer tests. It grew a conducting nitride in 2 of 10 that did, and only from 450 °C. Of 28 that gave an oxide, another nitride or nothing, it wrongly grew the conductor in 11 (4 with that crowding), and nothing in 14. With O₂ or O₃ as the only co-reactant, all 12 processes of Co, Cu, Ni and W really gave oxides, but it gave the metal in 7. It was off by a mean 122 K (23% of the absolute temperature; +89 K with its sign) in 11 lowest reported temperatures of growth, most of all on the nitrides, against 79 K for guessing their median. In 11 temperatures of decomposition, many only bounds and none on Cu or Ni, it was off by 264 K (51%; +264 K), or 135 K (26%; +84 K) with graphite, against 66 K. Those figures count as 650 °C the 2 that didn't grow below that, and the 7 that didn't decompose (1 with graphite)."], "members": [{"member": "Mo(110)", "note": "None up to 923 K in RPBE. Perhaps lower in rev-vdW-DF2, r²SCAN+rVV10 and optB88-vdW. The precursor's carbon has no sink in the model's main runs, so any that stays shuts the face, and limits the growth by assumption. A lack of deposition by the precursor alone, or a window's upper end, is therefore no sign that it's stable. In the other limit, if its carbon can also become graphite with no barrier, which may be too easy, the precursor alone first goes on depositing at 550 °C in rev-vdW-DF2. Only bare C atoms and chains become graphite, so any other fragments can jam the face, and delay that by over 100 K.", "rev-vdW-DF2": 323.0, "r²SCAN+rVV10": 323.0, "optB88-vdW": 323.0}, {"member": "Mo(111)", "note": "None up to 923 K in RPBE. Perhaps lower in rev-vdW-DF2, r²SCAN+rVV10 and optB88-vdW. The precursor's carbon has no sink in the model's main runs, so any that stays shuts the face, and limits the growth by assumption. A lack of deposition by the precursor alone, or a window's upper end, is therefore no sign that it's stable. In the other limit, if its carbon can also become graphite with no barrier, which may be too easy, the precursor alone first goes on depositing at 225 °C in rev-vdW-DF2. Only bare C atoms and chains become graphite, so any other fragments can jam the face, and delay that by over 100 K.", "rev-vdW-DF2": 323.0, "r²SCAN+rVV10": 323.0, "optB88-vdW": 323.0}, {"member": "Mo(321)", "note": "Perhaps lower in rev-vdW-DF2, r²SCAN+rVV10, optB88-vdW and RPBE. In the model all sites are alike, and each fragment and top has the best place that was found, so on this face every site can act as the step's edge, and the terraces have no paths of their own. The precursor's carbon has no sink in the model's main runs, so any that stays shuts the face, and limits the growth by assumption. A lack of deposition by the precursor alone, or a window's upper end, is therefore no sign that it's stable. In the other limit, if its carbon can also become graphite with no barrier, which may be too easy, the precursor alone first goes on depositing at 325 °C in rev-vdW-DF2. Only bare C atoms and chains become graphite, so any other fragments can jam the face, and delay that by over 100 K. Near or below the simulated amounts of C*, DFT's layers rebuild the face or react, so their saturation is unsure, and a real face may go on reacting.", "rev-vdW-DF2": 323.0, "r²SCAN+rVV10": 323.0, "optB88-vdW": 323.0, "RPBE": 323.0}], "agreement": {"margin": 25.0, "all methods but RPBE": {"on_each_member's_sign": {"agree": 3, "disagree": 0}, "on_each_pair's_order": {"agree": 0, "disagree": 0, "too_close_to_tell": 3}}, "all methods": {"on_each_member's_sign": {"agree": 3, "disagree": 0}, "on_each_pair's_order": {"agree": 0, "disagree": 0, "too_close_to_tell": 3}}, "r²SCAN+rVV10 against rev-vdW-DF2": {"on_each_member's_sign": {"agree": 3, "disagree": 0}, "on_each_pair's_order": {"agree": 0, "disagree": 0, "too_close_to_tell": 3}, "mean_difference": 0.0, "mean_absolute_difference_as_percent_of_the_mean_size": 0.0, "mean_absolute_difference_in_changes_between_members_as_percent_of_their_mean_size": null}, "optB88-vdW against rev-vdW-DF2": {"on_each_member's_sign": {"agree": 3, "disagree": 0}, "on_each_pair's_order": {"agree": 0, "disagree": 0, "too_close_to_tell": 3}, "mean_difference": 0.0, "mean_absolute_difference_as_percent_of_the_mean_size": 0.0, "mean_absolute_difference_in_changes_between_members_as_percent_of_their_mean_size": null}}}, {"quantity": "the lowest temperature at which the precursor by itself goes on depositing if its carbon can also become graphite with no barrier, in K", "methods_and_checks": ["Our own mean-field simulations of thermal ALD on one face of the film, every 25 °C from 50 to 650 °C, with rate constants from plane-wave DFT: rev-vdW-DF2's structures and vibrations, and each functional's single points. Doses are 10 Pa of the precursor for 2 s and 100 Pa of each co-reactant for 10 s. optB88-vdW is close kin to rev-vdW-DF2, and RPBE has no dispersion, which can give a molecule a false barrier to landing. The model has only the film's own surface and buries free carbon only where a quantity says so, so it can miss the decomposition that ends a real window. It assumes that by-products never return, so that an uphill cycle can run, that a dose of Si or B limits itself, and that just one layer of a compound film can react in a cycle, and mixes freely. It also assumes that H and a co-reactant's own species don't crowd the precursor's, though in DFT's layers they do. Many windows rest on that, so a note gives rev-vdW-DF2's value with shared crowding where it differs. Each cycle has its own list of steps, whose choice can change a carbon-bearing precursor's growth hundreds of times, and decide whether there is any. A full layer can jam, since a step's products need their whole size in it, which can give a false lack of growth. Growth can be very sensitive to those sizes: making one residue 7% smaller cut one cycle's a hundredfold, and giving fragments that differ only in H their own sizes, in place of one, moved some onsets by over 200 K, in several functionals alike. Growth counts as the film's where it's near its composition, the precursor doesn't go on depositing with its residues, and no one foreign solid stays favoured, with over one atom a nm² of its foreign elements on the face, through all the doses (in unlimited growth, the precursor's) of the last cycle, or of most of the last ones where they swing. One usually is after some dose, so a real film may be impure. Growth doesn't count as self-limited where a longer dose of the precursor, or of a co-reactant with Al or Zn, was found to raise the deposit steeply, to several layers. All four functionals put every checked deposition from a halide, a carbonyl or RuO4 too far uphill, by about half of its enthalpy's mean size, so a lack of growth, or etching, may be false even where they agree. This model missed our pass mark against published processes (70% of each outcome right, and temperatures within 50 K, better than guessing their median and 75% in order). So did an earlier version, whose cases guided its changes. It ran at its own doses, on flat faces, and is fitted to no case, but wasn't built blind to any. Growth counted, self-limited or not, at any temperature that the paper tried, unless one foreign solid stayed favoured. The figures are rev-vdW-DF2's. Its new cases are too few for a pass. Of 6 processes that grew the metal, it grew it in 3, but all of those are just old cases with one more dose. In 6 that grew an oxide or a nitride, it grew no metal, but nothing else either. For 7 precursors, its temperatures of decomposition were a mean 219 K from the published ones (42% of the absolute temperature; +162 K with its sign), or 120 K (23%; +40 K) if their carbon can become graphite, against 85 K for guessing their median. Many of the published ones are only upper bounds, and one is disputed. On the old cases, which are no test of the changes, it grew the metal in 19 of the 24 that did (RPBE in 4, and rev-vdW-DF2 in 2 if every adsorbate crowds every other), and wrongly in 3 of the 11 that didn't. It was off by 78 K (16%; +58 K) in 18 lowest reported temperatures of growth, against 47 K for guessing, and by 267 K (50%; +255 K) in 8 of decomposition, or 126 K (24%; +37 K) with graphite, against 86 K. Temperatures outside 50 to 650 °C count as those ends, and without graphite 9 of the 15 precursors didn't decompose below 650 °C. Most of the processes that grew the metal burn the ligands of Ru, Rh or Ir, and none confirms the model's growth from a chloride, or of a silicide or an aluminide. The model also missed our pass mark on published processes for Co, Cu, Ni, Pt, W and four nitrides, with no silicide or aluminide among them. They were listed beforehand, but the model was then changed after runs on closely related cycles, and a few weren't calculated. In rev-vdW-DF2 it grew the metal in 13 of 15 that did (7 if every adsorbate crowds every other, and 4 in RPBE), though two of those were only a Cu precursor's own decomposition. The count stayed at 13 until more of nitrogen's steps were added, which made it 14, but that came after these results had been seen, so the gain is no test. It grew the metal in just 2 of 12 more that had been set aside as poorer tests. It grew a conducting nitride in 2 of 10 that did, and only from 450 °C. Of 28 that gave an oxide, another nitride or nothing, it wrongly grew the conductor in 11 (4 with that crowding), and nothing in 14. With O₂ or O₃ as the only co-reactant, all 12 processes of Co, Cu, Ni and W really gave oxides, but it gave the metal in 7. It was off by a mean 122 K (23% of the absolute temperature; +89 K with its sign) in 11 lowest reported temperatures of growth, most of all on the nitrides, against 79 K for guessing their median. In 11 temperatures of decomposition, many only bounds and none on Cu or Ni, it was off by 264 K (51%; +264 K), or 135 K (26%; +84 K) with graphite, against 66 K. Those figures count as 650 °C the 2 that didn't grow below that, and the 7 that didn't decompose (1 with graphite)."], "members": [{"member": "Mo(110)", "note": "No temperature can be given in RPBE. The precursor's carbon has no sink in the model's main runs, so any that stays shuts the face, and limits the growth by assumption. A lack of deposition by the precursor alone, or a window's upper end, is therefore no sign that it's stable. In the other limit, if its carbon can also become graphite with no barrier, which may be too easy, the precursor alone first goes on depositing at 550 °C in rev-vdW-DF2. Only bare C atoms and chains become graphite, so any other fragments can jam the face, and delay that by over 100 K.", "rev-vdW-DF2": 823.0, "r²SCAN+rVV10": 873.0, "optB88-vdW": 823.0}, {"member": "Mo(111)", "note": "No temperature can be given in RPBE. The precursor's carbon has no sink in the model's main runs, so any that stays shuts the face, and limits the growth by assumption. A lack of deposition by the precursor alone, or a window's upper end, is therefore no sign that it's stable. In the other limit, if its carbon can also become graphite with no barrier, which may be too easy, the precursor alone first goes on depositing at 225 °C in rev-vdW-DF2. Only bare C atoms and chains become graphite, so any other fragments can jam the face, and delay that by over 100 K.", "rev-vdW-DF2": 498.0, "r²SCAN+rVV10": 523.0, "optB88-vdW": 523.0}, {"member": "Mo(321)", "note": "No temperature can be given in RPBE. With shared crowding, 573 K. In the model all sites are alike, and each fragment and top has the best place that was found, so on this face every site can act as the step's edge, and the terraces have no paths of their own. The precursor's carbon has no sink in the model's main runs, so any that stays shuts the face, and limits the growth by assumption. A lack of deposition by the precursor alone, or a window's upper end, is therefore no sign that it's stable. In the other limit, if its carbon can also become graphite with no barrier, which may be too easy, the precursor alone first goes on depositing at 325 °C in rev-vdW-DF2. Only bare C atoms and chains become graphite, so any other fragments can jam the face, and delay that by over 100 K. Near or below the simulated amounts of C*, DFT's layers rebuild the face or react, so their saturation is unsure, and a real face may go on reacting.", "rev-vdW-DF2": 598.0, "r²SCAN+rVV10": 598.0, "optB88-vdW": 598.0}], "agreement": {"margin": 25.0, "all methods": {"on_each_member's_sign": {"agree": 3, "disagree": 0}, "on_each_pair's_order": {"agree": 3, "disagree": 0}}, "r²SCAN+rVV10 against rev-vdW-DF2": {"on_each_member's_sign": {"agree": 3, "disagree": 0}, "on_each_pair's_order": {"agree": 3, "disagree": 0}, "mean_difference": 25.0, "mean_absolute_difference_as_percent_of_the_mean_size": 3.9, "mean_absolute_difference_in_changes_between_members_as_percent_of_their_mean_size": 15.4}, "optB88-vdW against rev-vdW-DF2": {"on_each_member's_sign": {"agree": 3, "disagree": 0}, "on_each_pair's_order": {"agree": 3, "disagree": 0}, "mean_difference": 8.33, "mean_absolute_difference_as_percent_of_the_mean_size": 1.3, "mean_absolute_difference_in_changes_between_members_as_percent_of_their_mean_size": 7.7}}}, {"quantity": "the width of the film's window of self-limited growth up to 400 °C, in K (25 for each temperature in it)", "methods_and_checks": ["Our own mean-field simulations of thermal ALD on one face of the film, every 25 °C from 50 to 650 °C, with rate constants from plane-wave DFT: rev-vdW-DF2's structures and vibrations, and each functional's single points. Doses are 10 Pa of the precursor for 2 s and 100 Pa of each co-reactant for 10 s. optB88-vdW is close kin to rev-vdW-DF2, and RPBE has no dispersion, which can give a molecule a false barrier to landing. The model has only the film's own surface and buries free carbon only where a quantity says so, so it can miss the decomposition that ends a real window. It assumes that by-products never return, so that an uphill cycle can run, that a dose of Si or B limits itself, and that just one layer of a compound film can react in a cycle, and mixes freely. It also assumes that H and a co-reactant's own species don't crowd the precursor's, though in DFT's layers they do. Many windows rest on that, so a note gives rev-vdW-DF2's value with shared crowding where it differs. Each cycle has its own list of steps, whose choice can change a carbon-bearing precursor's growth hundreds of times, and decide whether there is any. A full layer can jam, since a step's products need their whole size in it, which can give a false lack of growth. Growth can be very sensitive to those sizes: making one residue 7% smaller cut one cycle's a hundredfold, and giving fragments that differ only in H their own sizes, in place of one, moved some onsets by over 200 K, in several functionals alike. Growth counts as the film's where it's near its composition, the precursor doesn't go on depositing with its residues, and no one foreign solid stays favoured, with over one atom a nm² of its foreign elements on the face, through all the doses (in unlimited growth, the precursor's) of the last cycle, or of most of the last ones where they swing. One usually is after some dose, so a real film may be impure. Growth doesn't count as self-limited where a longer dose of the precursor, or of a co-reactant with Al or Zn, was found to raise the deposit steeply, to several layers. All four functionals put every checked deposition from a halide, a carbonyl or RuO4 too far uphill, by about half of its enthalpy's mean size, so a lack of growth, or etching, may be false even where they agree. This model missed our pass mark against published processes (70% of each outcome right, and temperatures within 50 K, better than guessing their median and 75% in order). So did an earlier version, whose cases guided its changes. It ran at its own doses, on flat faces, and is fitted to no case, but wasn't built blind to any. Growth counted, self-limited or not, at any temperature that the paper tried, unless one foreign solid stayed favoured. The figures are rev-vdW-DF2's. Its new cases are too few for a pass. Of 6 processes that grew the metal, it grew it in 3, but all of those are just old cases with one more dose. In 6 that grew an oxide or a nitride, it grew no metal, but nothing else either. For 7 precursors, its temperatures of decomposition were a mean 219 K from the published ones (42% of the absolute temperature; +162 K with its sign), or 120 K (23%; +40 K) if their carbon can become graphite, against 85 K for guessing their median. Many of the published ones are only upper bounds, and one is disputed. On the old cases, which are no test of the changes, it grew the metal in 19 of the 24 that did (RPBE in 4, and rev-vdW-DF2 in 2 if every adsorbate crowds every other), and wrongly in 3 of the 11 that didn't. It was off by 78 K (16%; +58 K) in 18 lowest reported temperatures of growth, against 47 K for guessing, and by 267 K (50%; +255 K) in 8 of decomposition, or 126 K (24%; +37 K) with graphite, against 86 K. Temperatures outside 50 to 650 °C count as those ends, and without graphite 9 of the 15 precursors didn't decompose below 650 °C. Most of the processes that grew the metal burn the ligands of Ru, Rh or Ir, and none confirms the model's growth from a chloride, or of a silicide or an aluminide. The model also missed our pass mark on published processes for Co, Cu, Ni, Pt, W and four nitrides, with no silicide or aluminide among them. They were listed beforehand, but the model was then changed after runs on closely related cycles, and a few weren't calculated. In rev-vdW-DF2 it grew the metal in 13 of 15 that did (7 if every adsorbate crowds every other, and 4 in RPBE), though two of those were only a Cu precursor's own decomposition. The count stayed at 13 until more of nitrogen's steps were added, which made it 14, but that came after these results had been seen, so the gain is no test. It grew the metal in just 2 of 12 more that had been set aside as poorer tests. It grew a conducting nitride in 2 of 10 that did, and only from 450 °C. Of 28 that gave an oxide, another nitride or nothing, it wrongly grew the conductor in 11 (4 with that crowding), and nothing in 14. With O₂ or O₃ as the only co-reactant, all 12 processes of Co, Cu, Ni and W really gave oxides, but it gave the metal in 7. It was off by a mean 122 K (23% of the absolute temperature; +89 K with its sign) in 11 lowest reported temperatures of growth, most of all on the nitrides, against 79 K for guessing their median. In 11 temperatures of decomposition, many only bounds and none on Cu or Ni, it was off by 264 K (51%; +264 K), or 135 K (26%; +84 K) with graphite, against 66 K. Those figures count as 650 °C the 2 that didn't grow below that, and the 7 that didn't decompose (1 with graphite)."], "members": [{"member": "Mo(110)", "note": "The precursor's carbon has no sink in the model's main runs, so any that stays shuts the face, and limits the growth by assumption. A lack of deposition by the precursor alone, or a window's upper end, is therefore no sign that it's stable. In the other limit, if its carbon can also become graphite with no barrier, which may be too easy, the precursor alone first goes on depositing at 550 °C in rev-vdW-DF2. Only bare C atoms and chains become graphite, so any other fragments can jam the face, and delay that by over 100 K. Near or below the simulated amounts of O*, DFT's layers rebuild the face or react, so their saturation is unsure, and a real face may go on reacting.", "rev-vdW-DF2": 0.0, "r²SCAN+rVV10": 0.0, "optB88-vdW": 0.0, "RPBE": 0.0}, {"member": "Mo(111)", "note": "With shared crowding, 0 K. The precursor's own deposition leaves 0 K of rev-vdW-DF2's window if its carbon can also become graphite with no barrier. At 400 °C rev-vdW-DF2 favours solid MoC after Mo((CH3)3CN)2(N(CH3)2)2, by 0.28 eV an atom; and MoO2 after O2, by 1.51 eV an atom. The model keeps such atoms on top, for another dose to remove, so a real film may be less pure, or that solid. The precursor's carbon has no sink in the model's main runs, so any that stays shuts the face, and limits the growth by assumption. A lack of deposition by the precursor alone, or a window's upper end, is therefore no sign that it's stable. In the other limit, if its carbon can also become graphite with no barrier, which may be too easy, the precursor alone first goes on depositing at 225 °C in rev-vdW-DF2. Only bare C atoms and chains become graphite, so any other fragments can jam the face, and delay that by over 100 K. MoO3 leaves as fast as its vapour pressure in the model allows at 625 to 650 °C in rev-vdW-DF2; 300 to 375 °C in RPBE. That rate is an upper bound, and the pressure can be several powers of ten off, so any etching, onset or end of growth there is unsure. At 325 °C in RPBE the cycles don't settle, but swing, and their mean is given. Such swings need the model's uniform layer, and may not be real. Up to 400 °C the film is etched as MoO3 in only some functionals (325 to 400 °C in RPBE), so that may be their error. At 325 °C that gas's vapour pressure is about 1e-17 Pa in rev-vdW-DF2, 1e-21 Pa in r²SCAN+rVV10, 1e-19 Pa in optB88-vdW and 1e-6 Pa in RPBE. Near or below the simulated amounts of O*, DFT's layers rebuild the face or react, so their saturation is unsure, and a real face may go on reacting.", "rev-vdW-DF2": 50.0, "r²SCAN+rVV10": 50.0, "optB88-vdW": 0.0, "RPBE": 0.0}, {"member": "Mo(321)", "note": "With shared crowding, 0 K. The precursor's own deposition leaves 0 K of rev-vdW-DF2's window if its carbon can also become graphite with no barrier. At 375 °C rev-vdW-DF2 favours solid MoC after Mo((CH3)3CN)2(N(CH3)2)2, by 0.27 eV an atom; and MoO2 after O2, by 1.53 eV an atom; and MoO2 after H2, by 0.40 eV an atom. The model keeps such atoms on top, for another dose to remove, so a real film may be less pure, or that solid. In the model all sites are alike, and each fragment and top has the best place that was found, so on this face every site can act as the step's edge, and the terraces have no paths of their own. The precursor's carbon has no sink in the model's main runs, so any that stays shuts the face, and limits the growth by assumption. A lack of deposition by the precursor alone, or a window's upper end, is therefore no sign that it's stable. In the other limit, if its carbon can also become graphite with no barrier, which may be too easy, the precursor alone first goes on depositing at 325 °C in rev-vdW-DF2. Only bare C atoms and chains become graphite, so any other fragments can jam the face, and delay that by over 100 K. MoO3 leaves as fast as its vapour pressure in the model allows at 350 °C in RPBE. That rate is an upper bound, and the pressure can be several powers of ten off, so any etching, onset or end of growth there is unsure. Up to 400 °C the film is etched as MoO3 in only some functionals (350 °C in RPBE), so that may be their error. At 350 °C that gas's vapour pressure is about 1e-16 Pa in rev-vdW-DF2, 1e-20 Pa in r²SCAN+rVV10, 1e-17 Pa in optB88-vdW and 1e-5 Pa in RPBE. Near or below the simulated amounts of C* and O*, DFT's layers rebuild the face or react, so their saturation is unsure, and a real face may go on reacting.", "rev-vdW-DF2": 75.0, "r²SCAN+rVV10": 25.0, "optB88-vdW": 50.0, "RPBE": 0.0}], "agreement": {"margin": 25.0, "all methods but RPBE": {"on_each_member's_sign": {"agree": 0, "disagree": 0, "too_close_to_tell": 3}, "on_each_pair's_order": {"agree": 0, "disagree": 0, "too_close_to_tell": 3}}, "all methods": {"on_each_member's_sign": {"agree": 0, "disagree": 0, "too_close_to_tell": 3}, "on_each_pair's_order": {"agree": 0, "disagree": 0, "too_close_to_tell": 3}}, "r²SCAN+rVV10 against rev-vdW-DF2": {"on_each_member's_sign": {"agree": 1, "disagree": 0, "too_close_to_tell": 2}, "on_each_pair's_order": {"agree": 1, "disagree": 0, "too_close_to_tell": 2}, "mean_difference": -16.7, "mean_absolute_difference_as_percent_of_the_mean_size": 40.0, "mean_absolute_difference_in_changes_between_members_as_percent_of_their_mean_size": 66.7}, "optB88-vdW against rev-vdW-DF2": {"on_each_member's_sign": {"agree": 1, "disagree": 0, "too_close_to_tell": 2}, "on_each_pair's_order": {"agree": 1, "disagree": 0, "too_close_to_tell": 2}, "mean_difference": -25.0, "mean_absolute_difference_as_percent_of_the_mean_size": 60.0, "mean_absolute_difference_in_changes_between_members_as_percent_of_their_mean_size": 66.7}, "RPBE against rev-vdW-DF2": {"on_each_member's_sign": {"agree": 0, "disagree": 0, "too_close_to_tell": 3}, "on_each_pair's_order": {"agree": 0, "disagree": 0, "too_close_to_tell": 3}, "mean_difference": -41.7, "mean_absolute_difference_as_percent_of_the_mean_size": 100.0, "mean_absolute_difference_in_changes_between_members_as_percent_of_their_mean_size": 100.0}}}]}